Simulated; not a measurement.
{"formula": "Fr3PtH5", "space_group": "P4/mbm", "property": "relaxed structure and formation energy", "method": {"name": "r²SCAN+rVV10", "program": "dft", "known_error": "On compounds with a large volume per atom in our tests, it missed measured formation enthalpies by 0.06 eV per atom and volumes by 1.7% on average."}, "notes": ["A learned potential took the relaxation's first steps, and DFT finished it. No distortion of lower symmetry was looked for, except any that an order of spins or orbitals brings, so the crystal may be unstable against one.", "The values with spin–orbit coupling rest on a further run, with no atom moved. All the others leave it out.", "The hull is built from a list of measured and predicted phases of these elements, in the same method. Most of those were relaxed by a learned potential and then loosely by DFT, which in a few left the potential's cell as it was.", "The formation energy leaves out zero-point energy, which matters with so much hydrogen.", "A label such as Fr1 counts that element's sites, in the structure's order.", "The formation energy is relative to bcc Fr (a calculated form, as the solid has never been made), fcc Pt and H₂ molecules.", "Our list of phases has no other structure of this formula, so none was compared.", "Nearly all the compounds of Fr from which the hull is built are copies of like elements' compounds, so a missing competing phase is likelier than usual.", "Francium has no stable isotope, so this crystal is radioactive.", "The gap in r²SCAN+rVV10 is typically 20 to 30% too narrow, by our tests."], "structure": {"cell": {"a": 8.164, "c": 6.287}, "sites": [["Fr", "2a", 0, 0, 0], ["Fr", "4h", 0.1843, 0.6843, 0.5], ["Pt", "2d", 0, 0.5, 0], ["H", "2b", 0, 0, 0.5], ["H", "8k", 0.3973, 0.8973, 0.1824]], "relaxed_in": "r²SCAN+rVV10", "before_relaxation": {"source": "a guess, made by putting other elements into another crystal's structure, with its cell estimated from like compounds, by learned potentials and a fit to DFT's volumes", "space_group": "P4/mbm", "cell": {"a": 8.396, "c": 6.422}, "sites": [["Fr", "2a", 0, 0, 0], ["Fr", "4h", 0.182, 0.682, 0.5], ["Pt", "2d", 0, 0.5, 0], ["H", "2b", 0, 0, 0.5], ["H", "8k", 0.3966, 0.8966, 0.1791]]}}, "values": {"formation_energy_eV_per_atom": -0.398, "energy_above_hull_meV_per_atom": 0, "band_gap_eV": 1.99, "gap_is_direct": false, "least_direct_gap_eV": 2.63, "density_g_per_cm3": 6.89, "volume_Å3_per_atom": 23.28, "magnetic_order": "none", "formation_energy_with_spin_orbit_eV_per_atom": -0.396, "band_gap_with_spin_orbit_eV": 1.96, "least_direct_gap_with_spin_orbit_eV": 2.54, "dimensions_of_bonding": 3, "is_polar": false, "nearest_neighbours_Å": {"Pt–H": 1.65, "Fr–H": 2.98}, "neighbours": {"Fr1": "10 H (2 at 3.14 and 8 at 3.54 Å)", "Fr2": "8 H (2 at 2.98, 4 at 3.15 and 2 at 3.17 Å)", "Pt": "4 H at 1.65 Å [PtH₄ square]", "H1": "6 Fr (4 at 2.98 and 2 at 3.14 Å)", "H2": "1 Pt at 1.65 Å and 5 Fr (2 at 3.15, 1 at 3.17 and 2 at 3.54 Å)"}, "shortest_distances_of_other_pairs_Å": {"Fr–Pt": 3.8}, "lowest_mixture_of_other_formulas": [{"formula": "Fr2PtH4", "space_group": "P4_2/mnm", "share_of_atoms": 0.778, "formation_energy_eV_per_atom": -0.435, "structure_is_by_analogy": true}, {"formula": "FrH", "space_group": "Fm-3m", "share_of_atoms": 0.222, "formation_energy_eV_per_atom": -0.226, "structure_is_by_analogy": true}], "energy_above_that_mixture_meV_per_atom": -9}, "notes_on_the_results": {"notes": ["The relaxed crystal is itself among the listed phases, one built by analogy with a form of Cs₃PtH₅.", "No moments survive from a start with parallel spins.", "The band gap is indirect, from Z to M. The least direct gap lies at Z."]}, "run_times": {"relaxation_and_ground_state": ["The learned potential PET-MAD, first guess at the structure, which DFT may not use (18 atoms): 12 s on 4 vCPUs (AMD EPYC).", "r²SCAN+rVV10 single point, 3 runs (18 atoms): from 45 s (16 k-points) to 1.8 min (24 k-points, spin-polarised) on 4 vCPUs (Intel Xeon), summing to 3.9 min.", "r²SCAN+rVV10 relaxation (18 atoms, 24 k-points, 6 steps): 65 s on 16 vCPUs (Intel Xeon).", "r²SCAN+rVV10 single point with band energies, 2 runs (18 atoms, 24 k-points): 20 s (bands at 32 k-points) and 23 s (bands at 59 k-points) on 16 vCPUs (Intel Xeon).", "r²SCAN+rVV10+SOC single point with band energies (18 atoms, 16 k-points, bands at 11 k-points): 62 s on 16 vCPUs (AMD EPYC).", "Together these used 62 vCPU-minutes."]}}